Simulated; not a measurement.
{"property": "the segregation of a surface solute to a step, and its effect on the step's energy", "crystal": "hcp Ru", "terrace": "(0001)", "step": "the A step (close-packed, with a square microfacet)", "guest": "In", "series": ["Solutes at the A step (close-packed, with a square microfacet) on Ru(0001), by the guest", "In as a solute at steps, by the surface and its step"], "method": "Plane-wave PAW DFT in VASP 6.6.1, in r²SCAN+rVV10, PBEsol and RPBE, with the datasets Ru and In_d (made for PBE), a cutoff of 400 eV and 0.3 eV of first-order Methfessel–Paxton smearing, from which the energies are extrapolated to none. In rVV10, b is 11.95. PBEsol relaxed the atoms, keeping their symmetry, until no force passed 0.020 eV/Å, with rough real-space projectors and 5 k-points in the whole zone. Each method's energy is a single point on that structure, stretched to the method's own bulk lattice, on 9 k-points in PBEsol and as dense a mesh in the others. The runs have no spin. There is no spin–orbit, zero-point or thermal term. No reconstruction was tried, though some real faces and edges have one. The slab is a (01-19) vicinal face of 138 atoms, about 5 layers thick with its lowest 69 atoms held, whose terraces are 10.5 Å wide on average, between A and B steps in turn. It has one guest in each 8.1 Å along the steps. All sites share that cell and k-mesh, and the single points have a dipole correction.", "definitions": "The guest took the place of one Ru atom in the top layer: in the terrace's middle, in the step's edge, or in its foot, which is the lower terrace's first bare row. It was also added against the step, where the next row would begin, and in each sort of hollow in the terrace's middle. Those slabs have one more Ru atom, which is counted at the bulk metal's energy, as if it came from a kink. Deeper sites, kinks and pairs of guests weren't tried, and any of them may lie lower. The binding is the lowest energy in the terrace's middle less the lowest at the step, so a positive one means that the guest gathers at steps. The ratio of occupancies is the Boltzmann factor of that alone, for dilute guests in equilibrium. The change in the step's energy is for moving one guest from the terraces to each 8.1 Å of step. Distances are PBEsol's, with the edge and the terrace's plane taken at the unrelaxed sites, and neighbours' coordinates are along the step, across it towards the lower terrace, and up from the terrace. A change in the work function is from the clean slab's, is converged only to about 0.04 eV, and is left out where a run's density hadn't settled enough for that.", "known_errors": "This method missed our check against 30 observations of whether a guest gathers at steps, which asked it to beat always guessing steps. The sign of r²SCAN+rVV10's binding was right in 27 of the 29 that it was run on, and PBEsol's and RPBE's in 28 of 30, exactly as many as by that guess. Every wrong sign was that of a binding within about 0.06 eV of zero, and r²SCAN+rVV10's for Fe in Pt compared unlike magnetic states. The test is weak: only two of the observed guests stay on terraces, several were seen as rows and not as single atoms, and it doesn't test the binding's size. Those counts are for our usual k-mesh. On a denser one, r²SCAN+rVV10's binding of S on Cu(100) goes from just under zero to 0.02 eV, which makes that sign wrong too. The cell's size is the largest numerical error that we found. In PBEsol tests of guests on Cu, Mo and Ru, terraces about 1.5 times as wide moved the binding by 0.01 to 0.12 eV, which is 5 to 40% of those over 0.1 eV. From five to seven layers, that of Cu in Mo ranged from 0.30 to 0.35 eV. From five to eight, that of In in Cu fell from 0.13 to 0.09 eV, though on a denser k-mesh only from 0.11 to 0.10. Denser meshes moved four guests' bindings by at most 0.02 eV (17%), but that of S on a thinner slab of Cu(100) from 0.03 to 0.06 eV. For 40 guests on Cu and Ag that we chose for their sensitivity to the mesh, one 1.4 times as dense each way as our usual one moved the bindings by a median of 0.03 eV and by at most 0.05 eV, and those over 0.1 eV by 4 to 30%. On Al, a mesh 1.7 times as dense each way as our usual one moved them by up to 0.05 eV, which took that of Ag from 0.25 to 0.20 eV (20%). Relaxing in each method moved those of In and O on Cu, which have no spin, by under 0.01 eV (5%). In r²SCAN+rVV10 it lowered that of Mo in Cu, whose moment differs between methods, by 0.03 eV (19%). Randomly moved starts found no lower site in four cases.", "binding_to_the_step_eV": {"r²SCAN+rVV10": 0.26, "PBEsol": 0.31, "RPBE": 0.26}, "agreement": "The methods agree on its sign, and their range is 20% of their mean.", "energies_relative_to_that_in_the_terrace_eV": {"in the edge": {"r²SCAN+rVV10": -0.26, "PBEsol": -0.31, "RPBE": -0.26}, "in the foot": {"r²SCAN+rVV10": 0.77, "PBEsol": 0.77, "RPBE": 0.7}, "added against the step": {"r²SCAN+rVV10": -0.18, "PBEsol": -0.24, "RPBE": -0.23}, "added on the terrace": {"r²SCAN+rVV10": 0.81, "PBEsol": 0.74, "RPBE": 0.55}}, "lowest_at_the_step": {"r²SCAN+rVV10": "in the edge", "PBEsol": "in the edge", "RPBE": "in the edge, or added against the step, within 0.05 eV"}, "check_of_the_k_mesh": "On the relaxations' mesh, which is about 1.5 times as coarse each way, PBEsol's binding changes by +33 meV (10%), and its energies relative to the terrace by up to 51 meV. The values' own mesh usually errs by much less.", "log10_of_the_ratio_of_the_best_step_site's_occupancy_to_the_best_terrace_site's": {"25 °C": {"r²SCAN+rVV10": 4.4, "PBEsol": 5.3, "RPBE": 4.4}, "200 °C": {"r²SCAN+rVV10": 2.8, "PBEsol": 3.3, "RPBE": 2.8}, "400 °C": {"r²SCAN+rVV10": 1.9, "PBEsol": 2.3, "RPBE": 2.0}}, "change_in_the_step's_energy_at_this_coverage_meV_per_ang": {"r²SCAN+rVV10": -32, "PBEsol": -39, "RPBE": -32}, "clean_A_and_B_steps_mean_energy_from_thicker_slabs_meV_per_ang": {"r²SCAN+rVV10": 229, "PBEsol": 230, "RPBE": 187}, "sites": [{"site": 1, "place": "in the terrace", "nearest_atoms": "6 Ru of the terrace at 2.81 to 2.82 Å and 3 Ru beneath the surface at 3.01 to 3.02 Å", "above_the_terrace's_plane_ang": 0.45, "energy_relative_to_that_in_the_terrace_eV": {"r²SCAN+rVV10": 0.0, "PBEsol": 0.0, "RPBE": 0.0}, "neighbours_from_the_guest_ang": ["Ru 1.37 2.40 -0.53", "Ru -1.37 2.40 -0.53", "Ru 1.39 -2.41 -0.49", "Ru 2.78 -0.02 -0.50", "Ru -1.39 -2.41 -0.49", "Ru -2.78 -0.02 -0.50", "Ru 0.00 -1.56 -2.58", "Ru 1.34 0.76 -2.60", "Ru -1.34 0.76 -2.60"]}, {"site": 2, "place": "in the edge", "nearest_atoms": "2 Ru of the edge at 2.78 Å, 1 Ru of the foot at 2.86 Å, 2 Ru of the terrace at 2.86 Å and 2 Ru beneath the surface at 2.90 Å", "beyond_the_edge_ang": 0.08, "above_the_edge_ang": 0.28, "energy_relative_to_that_in_the_terrace_eV": {"r²SCAN+rVV10": -0.26, "PBEsol": -0.31, "RPBE": -0.26}, "neighbours_from_the_guest_ang": ["Ru 2.75 -0.19 -0.39", "Ru -2.75 -0.19 -0.39", "Ru -1.39 -2.48 -0.35", "Ru 1.39 -2.48 -0.35", "Ru 0.00 1.52 -2.43", "Ru -1.33 -0.85 -2.42", "Ru 1.33 -0.85 -2.42"]}, {"site": 3, "place": "in the foot", "nearest_atoms": "1 Ru of the edge at 2.68 Å, 2 Ru of the terrace at 2.74 Å, 2 Ru of the foot at 2.79 Å and 5 Ru beneath the surface at 2.89 to 3.11 Å", "beyond_the_edge_ang": 1.71, "above_the_edge_ang": -1.63, "energy_relative_to_that_in_the_terrace_eV": {"r²SCAN+rVV10": 0.77, "PBEsol": 0.77, "RPBE": 0.7}, "neighbours_from_the_guest_ang": ["Ru 0.00 -2.05 1.73", "Ru 1.40 2.29 -0.54", "Ru -1.40 2.29 -0.54", "Ru 2.75 -0.14 -0.47", "Ru -2.75 -0.14 -0.47", "Ru -1.34 -2.51 -0.46", "Ru 1.34 -2.51 -0.46", "Ru 1.34 0.62 -2.61", "Ru -1.34 0.62 -2.61", "Ru 0.00 -1.69 -2.61"]}, {"site": 4, "place": "added against the step", "nearest_atoms": "1 Ru of the terrace at 2.76 Å, 2 Ru of the foot at 2.78 Å and 2 Ru of the edge at 2.83 Å", "beyond_the_edge_ang": 2.36, "above_the_edge_ang": 0.12, "energy_relative_to_that_in_the_terrace_eV": {"r²SCAN+rVV10": -0.18, "PBEsol": -0.24, "RPBE": -0.23}, "neighbours_from_the_guest_ang": ["Ru 0.00 1.57 -2.27", "Ru -1.38 -0.81 -2.28", "Ru 1.38 -0.81 -2.28", "Ru 1.35 -2.48 -0.19", "Ru -1.35 -2.48 -0.19"]}, {"site": 5, "place": "added on the terrace, in an hcp hollow", "nearest_atoms": "3 Ru of the terrace at 2.75 Å", "above_the_terrace's_plane_ang": 2.19, "energy_relative_to_that_in_the_terrace_eV": {"r²SCAN+rVV10": 0.81, "PBEsol": 0.74, "RPBE": 0.55}, "change_in_the_work_function_eV": {"PBEsol": -0.18}, "neighbours_from_the_guest_ang": ["Ru 0.00 -1.60 -2.23", "Ru 1.39 0.80 -2.24", "Ru -1.39 0.80 -2.24"]}, {"site": 6, "place": "added on the terrace, in an fcc hollow", "nearest_atoms": "3 Ru of the terrace at 2.77 Å", "above_the_terrace's_plane_ang": 2.22, "energy_above_this_place's_lowest_in_the_relaxations_eV": {"PBEsol": 0.06}}], "clean_slab_in_PBEsol": {"work_function_eV": 4.86, "atom_of_the_terrace": {"neighbours_within_3.1_ang": 9, "filled_d_states'_centre_relative_to_the_Fermi_level_eV": -2.71}, "atom_of_the_foot": {"neighbours_within_3.1_ang": 10, "filled_d_states'_centre_relative_to_the_Fermi_level_eV": -2.84}, "atom_of_the_edge": {"neighbours_within_3.1_ang": 7, "filled_d_states'_centre_relative_to_the_Fermi_level_eV": -2.55}}, "bulk_lattices_ang": {"r²SCAN+rVV10": {"a": 2.701, "c": 4.253}, "PBEsol": {"a": 2.687, "c": 4.235}, "RPBE": {"a": 2.728, "c": 4.299}}, "run_times": ["r²SCAN+rVV10 fit of a bulk lattice, in VASP (2 atoms): 517 s on 16 vCPUs (AMD EPYC).", "PBEsol fit of a bulk lattice, in VASP (2 atoms): 189 s on 16 vCPUs (AMD EPYC).", "RPBE fit of a bulk lattice, in VASP (2 atoms): 158 s on 16 vCPUs (AMD EPYC).", "PBEsol relaxation of a slab, in VASP, 10 runs (46 to 139 atoms): 730 to 5,394 s each on 32 vCPUs (AMD EPYC, Intel Xeon).", "PBEsol single point of a slab, in VASP, 10 runs (138 to 139 atoms): 1,589 to 4,216 s each on 32 vCPUs (AMD EPYC).", "r²SCAN+rVV10 single point of a slab, in VASP, 8 runs (138 to 139 atoms): 3,014 to 5,333 s each on 32 vCPUs (AMD EPYC, Intel Xeon).", "RPBE single point of a slab, in VASP, 8 runs (138 to 139 atoms): 1,650 to 3,014 s each on 32 vCPUs (AMD EPYC, Intel Xeon)."]}